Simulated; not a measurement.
{"formula": "FeNiPd4", "space_group": "Cmmm", "property": "magnetocrystalline anisotropy and orbital moments", "method": {"name": "r²SCAN with spin–orbit coupling, in the projected form, by second variation, summed by tetrahedra", "program": "dft", "known_error": "On 20 ferromagnetic metals in our tests, given their measured structures and orders, it had the measured easy direction for 16 and the anisotropy constant within a factor of two for 10, but another order can reverse its sign. r²SCAN has no unique form for spins that can tilt. On 60 random magnets with small cells, in the DFT code but with smearing, older PAW data and coarser k-meshes, the spin–orbit part in its multicollinear form, which we trust less, differed from the projected form's by a median of 21%, and had the other sign for 6. In the projected form, second variation came within 10% of self-consistent runs for 56 of the 58 of those that had both."}, "notes": ["Spin–orbit coupling is added to the collinear state by second variation. In r²SCAN the spin moments within atomic spheres are Fe 3.50, Ni 1.03, Pd1 0.33, Pd2 0.34 μB. The magnetic atoms are taken to be those of Fe and Ni.", "The anisotropy is for 0 K, and includes the dipolar energy. We haven't tested the orbital moments against measurements.", "An element's sites are numbered as they come in the structure.", "The remaining notes are on the crystal's structure and ground state.", "r²SCAN can give a metal moments that are too large, or that the real one lacks, and can choose the wrong order."], "caution": "Some of these results are doubtful; see the notes after them.", "structure": {"cell": {"a": 3.888, "b": 10.988, "c": 3.889}, "sites": [["Fe", "2a", 0, 0, 0], ["Ni", "2c", 0.5, 0, 0.5], ["Pd", "4i", 0, 0.344, 0], ["Pd", "4j", 0, 0.1576, 0.5]], "relaxed_in": "r²SCAN", "starting_structure": "a guess, made by putting other elements into another crystal's structure, and relaxing or resizing it with learned potentials"}, "values": {"anisotropy_constant_MJ_per_m3": 0.0097, "anisotropy_energy_meV_per_magnetic_atom": 0.0025, "hard_axis": "b", "direction_is_clear_of_the_k_point_error": false, "spin_magnetisation_T": 0.79, "orbital_moments_μB": {"spins along c": {"Fe": 0.055, "Ni": 0.062, "Pd1": 0.032, "Pd2": 0.034}, "spins along a": {"Fe": 0.055, "Ni": 0.067, "Pd1": 0.034, "Pd2": 0.035}}}, "ground_state": {"method": "r²SCAN", "program": "dft", "energy_above_hull_meV_per_atom": 0, "magnetic_order": "ferromagnetic"}, "notes_on_the_results": {"notes": ["The easiest direction comes out as c. Spins along a cost 0.0025 meV per magnetic atom more, and along b, the hardest, 0.2450. The barrier between the first two is K = 0.010 MJ/m³, to within about 0.065 from the k-points and how they are summed. K is too near its error, so which direction is easier isn't settled.", "In meV per magnetic atom, the energy along a less that along c is made of −0.0047 from spin–orbit coupling in second variation with smearing, +0.0073 from removing the smearing and −0.0001 from the dipolar fields between the atoms (without a sample's shape). Half the change in each element's spin–orbit energy is Fe +0.0117, Ni +0.0399, Pd −0.0528. That splits what two elements cause together equally between them, and would add up to the first part if second order were exact. The shares leave out what removing the smearing adds, so they are at best a rough guide to which element causes the anisotropy.", "Orbital moments are means over a site's atoms, projected on orthogonalised (Löwdin) atomic orbitals, in second variation, and positive where parallel to the atom's spin.", "The anisotropy field 2|K|/M would be 0.0308 T and the hardness 0.14, but no field, magnetic hardness or energy product is given as a value, since K's sign isn't settled.", "The elements' parts nearly cancel, so second variation may be far off a self-consistent result.", "The dipolar part is summed over the spin density of the run without spin–orbit coupling. It leaves out each atom's field on itself, taking an atom to be all the points that lie nearest to it.", "In its projected form, r²SCAN sees the spin density only along the direction that is being tested, so a tilt of the spins away from that direction has no exchange field.", "The finest k-mesh has 4,608 points. The directions' energies are summed on it by tetrahedra, which have no smearing but converge more slowly with the k-mesh. The density, the spin and orbital moments and the elements' shares have a Gaussian smearing of 0.1 eV. The PAW data and the cutoff, of 561 eV, are the defaults of the DFT code."]}, "run_times": {"this_property": ["r²SCAN single point (6 atoms, 576 k-points, spin-polarised): 31 s on 4 vCPUs (Intel Xeon).", "NumPy and SciPy, dipolar sum over the spin density: 2 s on 4 vCPUs (Intel Xeon).", "r²SCAN single point with force-theorem magnetic anisotropy, continued from the converged state (6 atoms, 576 k-points, 4,608-point k-mesh for the non-self-consistent bands, spin-polarised): 3.8 min on 4 vCPUs (Intel Xeon).", "Together these used 17 vCPU-minutes."]}}